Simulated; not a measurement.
{"property": "local vibrational modes of a defect", "host": "monoclinic HfO₂", "formula": "HfO2", "defect": "Ba on a site of Hf paired with S on a site of O", "symbol": "Ba_Hf–S_O", "charge": "+2", "space_group_of_the_host": "P2_1/c", "series": ["Local modes of S on a site of O paired with another defect, in monoclinic HfO₂", "Local modes of Ba_Hf–S_O in monoclinic HfO₂, by charge", "Local modes of Ba_Hf–S_O(+2) across hosts"], "method": "Every value is calculated by DFT, and not measured, in the plane-wave PAW program VASP 6.6.1, and is in the meta-GGA r²SCAN unless it's under another method's name. The cell has 96 sites, on the lattice of r²SCAN in our DFT code, with one mean-value k-point, a cutoff of 500 eV and the PAW files Ba_sv_GW, Hf_sv_GW, O_GW_new and S_GW. Its charge has a uniform background, and its forces no correction for that. Each run began with a rough one in PBEsol, from neutral atoms, whose mismatch in charge can set off a BRMIX warning there. The form and spin that it starts from were the lowest at this charge in HSE06, in a search of many sites, shapes and spins in our DFT code, on an earlier build, in which this charge is stable for some Fermi levels. That leaves out states whose carrier spreads into the host's bands. Such a search misses a lower form in about 4% of cases. r²SCAN relaxed that start, and moved the light atom (S#1) by ±0.02 Å along three axes. The other force constants began as the perfect supercell's in r²SCAN, with guessed springs for new bonds. Those that a local mode needs were then calculated, by further moves along it, until at least 95% of it lay along calculated moves. That analysis is by our own code. To compare methods, the screened hybrid HSE06 and the GGAs PBEsol and RPBE were each set to relax the defect in that cell, and to move one light atom there along its stiffest axis. All keep that one lattice. Each method's own would change its values. There is no dispersion term, spin–orbit coupling, temperature or zero-point expansion of the lattice.", "lab_check": "For modes of heavier atoms, r²SCAN passed a check against 45 measured lines in semiconductors, with none in an oxide. It found no mode for one. Its harmonic values of the rest were 2.0% off on average and 9% at worst, and its changes between defects in one host were 8% off, with the right sign in 269 of the 270 that were over 3%. HSE06 was about 2% off, and PBEsol and RPBE 3 to 4% too low. Over both H and heavier atoms, 45 isotope shifts were 4.6% off. Most of the measured lines were read in abstracts, reviews and tables, and no mode in a gap of the host's bands was among them.", "known_error": "In 95 defects in oxides, nitrides and other crystals with wide gaps, a cell of about twice this size changed local modes by 0.5% on average and 2.6% at most, but for one that relaxed otherwise. A 2×2×2 k-mesh changed those of about 120 defects by 0.2% on average and 3% at most. Harder PAW files at 950 eV changed 115 defects' modes by 0.5% on average and 7% at most. Moving every atom changed three defects' by at most 0.2%. A mode near a band's edge can count as local in one cell and not in another, and one can be missed if it's weakly localised, above all in a gap, or if it lies mostly on a displaced neighbour. Under 1,000 cm⁻¹ HSE06's values, which come from its forces, are now and then rough. ", "definitions": "A local mode here lies outside the perfect crystal's phonon bands (over 1% above their top, or in a gap and 2.5% clear of them), and has at least 30% of its kinetic energy on the light atoms and their neighbours. The defect's other atoms may have modes of their own, which are given apart, and only where they were calculated and lie over 2% above the bands. The point group is that of the atoms within about 3 Å of the defect, to 0.05 Å. Modes that it makes degenerate are given as one, at their mean, since the cell's shape and its k-points can split them, and can lower the point group too. Wavenumbers are harmonic unless they're called anharmonic, and are for each element's commonest isotope. Whether a mode shows in infrared absorption or Raman scattering isn't calculated. A light atom's force constants and own wavenumbers are with every other atom held, along its three principal axes, and aren't lines of a spectrum. Its quartiles are those of the wavenumbers among which its kinetic energy along that axis is shared once all atoms move. Inside the host's bands these are rough, since they rest mostly on the perfect crystal's force constants, and are no sharp lines. A small v is a vacancy.", "structure_in_r²SCAN": {"shape": "One S lies between the sites, with 2 O at 1.64 to 1.65 Å, 3 Hf at 2.48 to 3.09 Å and 1 Ba at 3.13 Å. One Ba lies 0.85 Å from a 7-fold site of Hf, with 9 O at 2.32 to 3.19 Å and 1 S at 3.13 Å. A 3-fold site of O is empty, 3.40 Å from the S and 1.33 Å from the Ba. Those two atoms are 3.13 Å apart.", "point_group": "C1", "atoms_Å": {"S#1": "0.000 0.000 0.000", "O#2": "-0.184 1.358 0.894", "O#3": "0.024 0.505 -1.569", "Hf#4": "1.928 -0.453 -1.494", "Hf#5": "-1.844 -0.052 1.680", "Hf#6": "1.295 -2.556 1.148", "Ba#7": "-0.676 2.823 -1.167"}, "largest_force_left_eV/Å": 0.008}, "electrons_in_r²SCAN": {"net_spin_μB": 0, "least_gap_within_one_spin_at_the_k_point_eV": 4.01, "energies_of_other_net_spins_above_it_unrelaxed_eV": {"2 μB": 4.19}}, "top_of_the_host's_phonon_bands_in_r²SCAN": "820 cm⁻¹, from the force constants of a perfect cell of 144 sites. Those lack the long-range field of the longest longitudinal optical waves, which may lie higher, or in a gap. Without that field a gap among the optical bands can also close, and a mode in it then isn't listed.", "local_modes": "In r²SCAN none was found about S#1, whose motion is shared among the host's own modes, or only weakly localised.", "light_atoms_in_r²SCAN": [{"atom": "S#1", "neighbours_Å": {"O#2": 1.636, "O#3": 1.649, "Hf#4": 2.481, "Hf#5": 2.495, "Hf#6": 3.087, "Ba#7": 3.129}, "principal_axes": [{"axis": "-0.69 0.02 0.72", "force_constant_eV/Å²": 34.8, "own_wavenumber_cm⁻¹": 544, "quartiles_cm⁻¹": [430, 560, 630]}, {"axis": "0.20 0.97 0.17", "force_constant_eV/Å²": 26.8, "own_wavenumber_cm⁻¹": 478, "quartiles_cm⁻¹": [290, 350, 570]}, {"axis": "-0.69 0.26 -0.67", "force_constant_eV/Å²": 19.3, "own_wavenumber_cm⁻¹": 405, "quartiles_cm⁻¹": [260, 300, 450]}]}], "own_wavenumber_of_S#1_along_its_stiffest_axis": {"by_method_cm⁻¹": {"r²SCAN": 544, "HSE06": 561, "PBEsol": 524, "RPBE": 522}, "methods'_range_as_%_of_their_mean": 7.3}, "bonds_by_method_Å": {"mean from S#1 to O#2 and O#3": {"r²SCAN": 1.643, "HSE06": 1.622, "PBEsol": 1.664, "RPBE": 1.67}}, "host_crystal": {"primitive_cell_Å": ["5.1136 0.0000 -0.0068", "0.0000 5.1816 0.0000", "-0.8647 0.0000 5.2237"], "supercell_matrices": {"96 sites": [[0, 0, -2], [2, 0, 1], [-1, -2, 0]]}}, "run_times": ["r²SCAN relaxation, force constants and local modes, in VASP, in the small cell (96 atoms): 4,552 s on 16 vCPUs (Intel Xeon).", "HSE06 relaxation and displacements, in VASP, in the small cell (96 atoms): 15,560 s on 32 vCPUs (AMD EPYC).", "PBEsol relaxation and displacements, in VASP, in the small cell (96 atoms): 1,446 s on 16 vCPUs (AMD EPYC).", "RPBE relaxation and displacements, in VASP, in the small cell (96 atoms): 1,943 s on 16 vCPUs (AMD EPYC).", "r²SCAN single point at another spin, in VASP, in the small cell (96 atoms): 390 s on 32 vCPUs (AMD EPYC)."]}